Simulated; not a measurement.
{"material": "P4/mmm MnPt(110) on P6₃mc CdS(10-10)", "family": "metals on semiconductors and insulators", "design": {"substrate": "CdS", "film": "MnPt", "fit": 1}, "method": "One abrupt interface between two stoichiometric slabs in vacuum, at 0 K, with the film strained to the substrate. Indices are on the axes of each space group's standard setting. Each crystal was relaxed beforehand in r²SCAN+rVV10 in VASP. The learned potential PET-MAD ranked its faces and endings, and with D3 chose the arrangement, and but for magnetic metals and some other magnets set the film's thinning and inner displacements and each slab's far face, which DFT holds as they are. r²SCAN+rVV10 in our DFT code (PAW, 480 eV, dipole correction) relaxed up to 6 Å on each side of the interface, and the same atoms of each slab alone, for up to three pairs of endings. The values are those of the pair with the highest work of separation less the cost of its two cuts, which is the potential's less what the bare slabs gain in DFT. Band edges are those of the unstrained bulk crystals in HSE06, plus any spin–orbit shift from r²SCAN in VASP, lined up by the atoms' potentials in each slab's middle, and followed to the interface along any field there.", "check_against_measurements": {"summary": "The barriers were compared with published measurements on 249 pairs, whatever face was measured and with a pair's two barriers related by its measured gap, and were 0.45 eV off for electrons and 0.53 for holes (root mean square), with the largest misses on wide gaps. Their differences between two substrates under one metal beat predicting none, though for electrons only narrowly without the gaps of over 5 eV, but those between two metals on one substrate didn't: they were 0.44 eV off against 0.38, though 70% of those measured at 0.2 eV or more had the right sign. The works were compared with those of 62 pairs, mostly from liquid drops on ceramics or glass and then raised by 28% (the median by which the solid metals' calculated surface energies exceed their liquids' measured surface tensions), and were 0.76 J/m² too high on average, most of all on nitrides, SiC and diamond, and their differences were worse than predicting none (1.04 against 0.54 J/m²). The dipole is unchecked. Where two metals' barriers were calculated to differ by 0.65 eV or more, the measured difference was typically a third of that, so a ranking of metals is the calculation's, and may not hold in real contacts. The 25 electron barriers that were calculated at 0.6 eV or less, with 1.5 eV or more for holes, were 0.5 eV too low on average. About a fifth of the library was added after this comparison: most of its magnets, ordered alloys and semimetals, every crystal of over 24 atoms, and those with Pr, Nd or a noble gas. Eleven electron barriers with those metals, seven of them Cr's, were then 0.77 eV off, or 0.43 without Cr on BN, which was 2.2 eV too low. Three more were stopped unfinished.", "properties": {"electron barrier": {"bar": "missed, with an error in a change of substrate of 0.63 eV, against a bar of 0.40 and 1.31 for predicting no change", "least_change_taken_as_resolved": "0.65 eV"}, "hole barrier": {"bar": "missed, with an error in a change of substrate of 0.80 eV, against a bar of 0.40 and 1.71 for predicting no change", "least_change_taken_as_resolved": "0.8 eV"}}, "failed": {"a barrier's change between two metals on one substrate": "an error of 0.44 eV, against a bar of 0.40 and 0.38 for predicting no change", "work of separation": "an error in a change of 1.04 J/m², against a bar of 0.45 and 0.54 for predicting no change"}}, "known_limit": "Against measurements of liquid metals on crystals with a gap, this method's works of separation did worse than predicting no change. They are those of ideal, clean faces, and can be many times the measured ones, above all on diamond, SiC and nitrides.", "warnings": ["r²SCAN often makes a magnetic metal's moments too large, as it may MnPt's.", "Nothing tests how far the two crystals would react in time, or whether this interface could be grown. Other faces, endings or oxygen contents can give very different values."], "substrate": {"formula": "CdS", "space_group": "P6_3mc", "lattice_lengths_A": [4.149, 4.149, 6.761], "face": "(10-10)", "cells_in_the_ending": 1, "outer_planes_before_relaxing": "CdS, CdS at 1.2 Å", "on_the_relaxed_bare_face": "each element's outermost atom lies at a depth of 0.0 Å for S and 0.8 Å for Cd", "hse06_gap_eV": 2.19, "r2scan_rvv10_gap_without_spin_orbit_coupling_eV": 1.59, "spin_orbit_coupling_included": true, "bare_ionisation_energy_eV": 6.74, "bare_electron_affinity_eV": 4.54}, "film": {"formula": "MnPt", "space_group": "P4/mmm", "lattice_lengths_A": [2.826, 2.826, 3.649], "face": "(110)", "cells_in_the_ending": 1, "outer_planes_before_relaxing": "MnPt, MnPt at 2.0 Å", "on_the_relaxed_bare_face": "each element's outermost atom lies at a depth of 0.0 Å for Mn and 0.2 Å for Pt", "note": "The lattice lengths are the unstrained crystal's, and the bare levels the strained film's.", "bare_work_function_eV": 4.67}, "fit": "4 cells of MnPt(110) on 2 of CdS(10-10), with [1-12] along [1-21-3], in 56.1 Å² and 96 atoms; the film is strained by +0.9% and −4.7% in the plane and +2.1% along its normal", "values": {"electron_barrier_eV": 0.48, "hole_barrier_eV": 1.71, "work_of_separation_J_per_m2": 1.44, "shortest_distance_across_A": 2.36, "interface_dipole_eV": -0.35}, "standard_errors": {}, "definitions": {"electron_barrier_eV": "The substrate's conduction edge less the Fermi level.", "hole_barrier_eV": "The Fermi level less the substrate's valence edge.", "work_of_separation_J_per_m2": "The energy to part the interface into two relaxed slabs, with the film still strained.", "shortest_distance_across_A": "The shortest distance between an atom of the substrate and one of the film.", "interface_dipole_eV": "How far joining raises the film's levels against the substrate's, from where a common vacuum level puts them."}, "search": ["the learned potential PET-MAD, with D3's dispersion, relaxed 32 placings, and has a work of separation of 1.56 J/m² for this one", "CdS ends, before relaxing and in one cell of its face, in CdS, CdS at 1.2 Å", "MnPt ends, before relaxing and in one cell of its face, in MnPt, MnPt at 2.0 Å", "MnPt's (110) is (100) on the fcc-like axes that are often used for it", "the potential has no spin, and was given V in place of Mn", "in the search, magnetic MnPt kept its bulk's structure throughout"], "other_endings": [], "bonding": "shortest distance across 2.36 Å (Mn–S, the film's atom first); contacts within 1.17 times their covalent radii and 0.7 Å of both atoms' shortest: Mn–S 3.6 per nm² at 2.36–2.45 Å, Pt–S 1.8 per nm² at 2.51 Å, Pt–Cd 5.3 per nm² at 2.65–2.92 Å, Mn–Cd 3.6 per nm² at 2.81–2.89 Å", "magnetism": ["bulk MnPt is antiferromagnetic, with 4.0 µB on Mn, which came lowest from 6 collinear starts in VASP's r²SCAN before it was relaxed, by 72 meV for each magnetic atom; longer and non-collinear orders weren't tried, and the real crystal's may differ", "in our DFT code's spheres, which differ from VASP's, its magnetic atoms nearest the interface have 3.9 to 4.1 µB on Mn, against 4.2 µB on Mn at the bare face; inside the slab they have 4.0 µB on Mn", "MnPt's cells are counted as magnetic ones, and its slab's moments needn't cancel", "with spins started as in the bulk, the joined cell has −0.6 µB, and its parts −0.1"], "moments_of_the_structures_atoms_bohr_magnetons": [0.0, 0.0, 0.0, 0.0, 0.0, 0.0, 0.0, 0.0, 0.0, 0.0, 0.0, 0.0, 0.0, -0.0, -0.0, 0.0, 0.0, -0.0, -0.0, 0.0, 0.0, -0.01, -0.01, 0.03, 0.0, 0.0, 0.0, 0.0, 0.0, 0.0, 0.0, 0.0, 0.0, 0.0, -0.0, 0.0, 0.0, 0.0, -0.0, 0.0, 0.0, -0.0, 0.0, 0.0, 0.01, -0.02, -0.02, -0.04, -0.07, -4.15, 3.97, 0.01, -0.03, -3.97, 3.95, 0.02, -0.02, -3.95, 4.02, 0.08, -0.07, -4.15, 3.97, 0.01, -0.03, -3.96, 3.95, 0.0, -0.01, -3.95, 4.07, 0.01, -0.07, -4.15, 3.97, 0.01, -0.03, -3.96, 3.95, 0.02, -0.05, -3.95, 3.92, 0.02, -0.07, -4.15, 3.97, 0.01, -0.03, -3.96, 3.95, 0.01, -0.05, -3.92, 4.07, 0.07], "structure": {"cell_A": [[4.149, 6.761, 0.0], [-4.149, 6.761, 0.0], [0.0, 0.0, 44.8]], "symbols": "Cd S Cd S Cd S Cd S Cd S Cd S Cd S Cd S Cd S Cd S Cd S Cd S Cd S Cd S Cd S Cd S Cd S Cd S Cd S Cd S Cd S Cd S Cd S Cd S Pt Mn Mn Pt Pt Mn Mn Pt Pt Mn Mn Pt Pt Mn Mn Pt Pt Mn Mn Pt Pt Mn Mn Pt Pt Mn Mn Pt Pt Mn Mn Pt Pt Mn Mn Pt Pt Mn Mn Pt Pt Mn Mn Pt Pt Mn Mn Pt", "substrate_atoms": 48, "positions_from_the_learned_potential_A": [[-2.07, 6.3, 7.26], [2.07, 4.02, 6.51], [0.0, 3.36, 7.75], [0.0, 0.77, 7.9], [0.0, 6.71, 10.31], [0.0, 10.94, 10.21], [2.07, 3.38, 11.44], [-2.07, 7.6, 11.44], [-2.07, 6.76, 13.83], [2.07, 4.22, 13.83], [0.0, 3.38, 15.03], [0.0, 0.84, 15.03], [-0.0, 6.76, 17.43], [-0.0, 10.98, 17.43], [2.07, 3.38, 18.63], [-2.07, 7.6, 18.63], [-2.07, 6.76, 21.02], [2.07, 4.22, 21.02], [0.01, 3.19, 22.0], [0.01, 0.71, 22.37], [0.05, 6.59, 24.49], [-0.09, 11.15, 24.53], [2.04, 3.83, 25.91], [-1.8, 7.43, 26.05], [2.08, 6.3, 7.26], [-2.07, 4.02, 6.51], [0.0, 10.13, 7.75], [0.0, 7.54, 7.9], [0.0, 13.47, 10.31], [0.0, 4.18, 10.21], [-2.07, 3.38, 11.44], [2.07, 7.6, 11.44], [2.07, 6.76, 13.83], [-2.07, 4.22, 13.83], [0.0, 10.14, 15.03], [0.0, 7.6, 15.03], [-0.0, 0.0, 17.43], [-0.0, 4.22, 17.43], [-2.07, 3.38, 18.63], [2.07, 7.6, 18.63], [2.07, 6.76, 21.02], [-2.07, 4.22, 21.02], [-0.01, 10.18, 22.19], [-0.01, 7.63, 22.2], [0.03, 0.15, 24.95], [0.06, 4.08, 24.37], [-2.1, 3.53, 25.47], [1.91, 7.72, 25.75], [-3.13, 5.43, 38.29], [-0.54, 4.59, 38.29], [-1.58, 6.28, 36.25], [-2.1, 3.74, 36.25], [-3.13, 5.43, 34.22], [-0.54, 4.59, 34.22], [-1.58, 6.28, 32.18], [-2.1, 3.74, 32.18], [-3.13, 5.43, 30.14], [-0.54, 4.59, 30.14], [-1.58, 6.28, 28.1], [-2.1, 3.74, 28.1], [-1.06, 2.05, 38.29], [-2.61, 7.97, 38.29], [0.5, 2.9, 36.25], [-0.02, 0.36, 36.25], [-1.06, 2.05, 34.22], [-2.61, 7.97, 34.22], [0.5, 2.9, 32.18], [-0.02, 0.36, 32.18], [-1.06, 2.05, 30.14], [-2.61, 7.97, 30.14], [0.5, 2.9, 28.1], [-0.02, 0.36, 28.1], [-0.02, 7.12, 38.29], [2.57, 6.28, 38.29], [1.53, 7.97, 36.25], [1.02, 5.43, 36.25], [-0.02, 7.12, 34.22], [2.57, 6.28, 34.22], [1.53, 7.97, 32.18], [1.02, 5.43, 32.18], [-0.02, 7.12, 30.14], [2.57, 6.28, 30.14], [1.53, 7.97, 28.1], [1.02, 5.43, 28.1], [2.05, 3.74, 38.29], [0.5, 9.66, 38.29], [-0.54, 11.35, 36.25], [-1.06, 8.81, 36.25], [2.05, 3.74, 34.22], [0.5, 9.66, 34.22], [-0.54, 11.35, 32.18], [-1.06, 8.81, 32.18], [2.05, 3.74, 30.14], [0.5, 9.66, 30.14], [-0.54, 11.35, 28.1], [-1.06, 8.81, 28.1]], "relaxed_positions_A": [[-2.07, 6.3, 7.26], [2.07, 4.02, 6.51], [0.0, 3.36, 7.75], [0.0, 0.77, 7.9], [0.0, 6.71, 10.31], [0.0, 10.94, 10.21], [2.07, 3.38, 11.44], [-2.07, 7.6, 11.44], [-2.07, 6.76, 13.83], [2.07, 4.22, 13.83], [0.0, 3.38, 15.03], [0.0, 0.84, 15.03], [0.0, 6.76, 17.43], [0.0, 10.98, 17.43], [2.07, 3.38, 18.63], [-2.07, 7.6, 18.63], [-2.07, 6.76, 21.02], [2.07, 4.22, 21.02], [0.01, 3.29, 22.12], [0.02, 0.78, 22.28], [0.06, 6.69, 24.5], [-0.11, 11.14, 24.59], [1.99, 3.82, 26.02], [-1.84, 7.56, 25.99], [2.08, 6.3, 7.26], [-2.07, 4.02, 6.51], [0.0, 10.13, 7.75], [0.0, 7.54, 7.9], [0.0, 13.47, 10.31], [0.0, 4.18, 10.21], [-2.07, 3.38, 11.44], [2.07, 7.6, 11.44], [2.07, 6.76, 13.83], [-2.07, 4.22, 13.83], [0.0, 10.14, 15.03], [0.0, 7.6, 15.03], [0.0, 0.0, 17.43], [0.0, 4.22, 17.43], [-2.07, 3.38, 18.63], [2.07, 7.6, 18.63], [2.07, 6.76, 21.02], [-2.07, 4.22, 21.02], [-0.01, 10.19, 22.24], [-0.01, 7.65, 22.17], [0.13, 0.16, 24.79], [0.01, 4.17, 24.49], [-2.14, 3.59, 25.72], [2.05, 7.75, 25.61], [-3.16, 5.32, 38.38], [-0.56, 4.47, 38.38], [-1.6, 6.16, 36.34], [-2.12, 3.62, 36.34], [-3.16, 5.32, 34.3], [-0.56, 4.47, 34.3], [-1.58, 6.17, 32.25], [-2.13, 3.63, 32.26], [-3.15, 5.32, 30.27], [-0.54, 4.49, 30.23], [-1.56, 6.11, 27.95], [-2.13, 3.63, 28.36], [-1.08, 1.93, 38.38], [-2.64, 7.85, 38.38], [0.47, 2.78, 36.34], [-0.04, 0.24, 36.34], [-1.08, 1.93, 34.3], [-2.64, 7.85, 34.3], [0.47, 2.78, 32.25], [-0.04, 0.25, 32.29], [-1.11, 1.94, 30.27], [-2.63, 7.85, 30.23], [0.31, 2.82, 28.15], [-0.04, 0.26, 28.35], [-0.04, 7.01, 38.38], [2.55, 6.16, 38.38], [1.51, 7.85, 36.34], [0.99, 5.32, 36.34], [-0.04, 7.01, 34.3], [2.55, 6.16, 34.3], [1.49, 7.85, 32.25], [1.0, 5.32, 32.25], [-0.05, 7.02, 30.12], [2.55, 6.17, 30.22], [1.53, 7.86, 27.92], [1.07, 5.32, 28.25], [2.03, 3.62, 38.38], [0.47, 9.54, 38.38], [-0.56, 11.23, 36.34], [-1.08, 8.7, 36.34], [2.03, 3.62, 34.3], [0.47, 9.54, 34.3], [-0.56, 11.23, 32.26], [-1.08, 8.69, 32.27], [2.05, 3.61, 30.22], [0.42, 9.52, 30.19], [-0.44, 11.24, 28.14], [-1.28, 8.75, 28.13]], "largest_force_eV_per_A": 0.07}, "run_times": ["structure search with the learned potential PET-MAD and D3 (96 atoms): 93 s on 16 vCPUs (Intel Xeon).", "r²SCAN+rVV10 potentials and edges of a bulk crystal in our DFT code (4 atoms): 5 s on 16 vCPUs (Intel Xeon).", "HSE06 band edges of a bulk crystal in our DFT code (4 atoms): 23 s on 16 vCPUs (Intel Xeon).", "r²SCAN+rVV10 relaxation of a slab in our DFT code, 3 runs (48 to 96 atoms): 40 to 1,102 s each on 16 vCPUs (Intel Xeon).", "r²SCAN+rVV10 single point of a slab in our DFT code (96 atoms): 280 s on 60 vCPUs (Intel Xeon).", "r²SCAN+rVV10 single point of a slab in our DFT code, 2 runs (48 atoms): 115 to 351 s each on 16 vCPUs (Intel Xeon)."]}